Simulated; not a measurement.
{"reaction": "Nb(CH3O)5 + CH3 → Nb(CH3O)4(HCHO) + CH4", "what": "Abstraction in the gas: CH3 takes H from C.", "about": "One reaction of two uncharged molecules in the gas. The first is a precursor for atomic layer or chemical vapour deposition, a fragment of one or the product of its earlier exchanges, and the other a co-reactant, etchant, by-product or radical that it may meet. Such reactions run where doses overlap, and are only analogues of those on a surface. The reaction was listed by rule, so the same pair may react faster in another way, and its molecules may never have been made. Each is taken as a monomer, though some, such as BH3 and many of Al's, dimerise. Formulas show which atoms are joined, and no multiple bonds.", "method": {"program": "PySCF 2.15.1, in Gaussian basis sets with density fitting. Elements beyond Kr have scalar-relativistic core potentials, and lighter ones no relativity.", "search": "The learned potential OrbMol-v2 searched each molecule's shapes, conformers and spins. It sought the path from random guesses with the bonds half made, and by drawing the free molecules together, and followed each saddle down on both sides. Isomers of one complex are taken to interconvert freely.", "structures": "The lowest few forms of each molecule and the lowest path's saddles were relaxed in ωB97X-D3(BJ), in def2-TZVP with def2-SVP on C and H. So were that path's intermediates, and the reactants' complex and the deepest one where the potential binds them by over 34 kJ/mol, in one whole spin. That functional also gave the harmonic vibrations (by finite differences), the dipoles, the Mayer bond orders and the Hirshfeld charges, whose free atoms are spherical, spin-restricted Hartree–Fock ones.", "energies": "Single points on those structures in def2-TZVPD, with no counterpoise correction. ωB97M-V is the main method, and each molecule has the spin that is lowest in it. Open shells are unrestricted, and so is a singlet saddle, pair's complex or molecule with a partly filled d shell, where ωB97X-D3(BJ) finds that lower. Those states were tested for stability only in that functional, from which the others start. The d⁰ molecules of Cr, Ru and Os were tested too, unless a doubt says otherwise, but are taken as open shells only where all four functionals prefer that by 8 kJ/mol or more, since exact exchange favours it. Other singlet molecules are restricted and untested. r²SCAN has no exact exchange, and usually puts barriers too low. Spin–orbit coupling is left out, but for the levels of free O, OH and halogen atoms, which are from separate first-order PBE0 runs in our DFT code.", "thermal_terms": "Ideal gases at 1 bar, of rigid rotors with unscaled harmonic vibrations, each in one conformer. The entropy of modes under about 100 cm⁻¹ is damped by Grimme's formula. All the methods share these terms.", "rates": "Transition-state theory from the free reactants over each saddle, with Eckart's tunnelling. That is in series with their meeting, as hard spheres 5 Å across, and with the products' parting, by detailed balance with such a meeting (or for a single product, with its falling apart at kT/h). They're forward rates, in the limit of high pressure, with any complex in a steady state. An error of 10 kJ/mol changes one eightfold at 300 °C. The shared entropies' error can be tenfold too, and isn't in the spread."}, "known_errors": ["Against measurements on small molecules, ωB97M-V missed three of our five marks. Its reaction enthalpies are off by 7 kJ/mol on average (8%) in 27 cases with no transition metal, which passed, and by 20 (24%) in 14 with one, which missed. Its 16 rates of abstraction are off threefold on average, which passed. Its 12 other rates are off twentyfold, and their changes between like cases by 106%, which missed. The worst are its only two of transition metals: Ti(NMe2)4 with NH3 is ten million times too slow, for no known reason, and Fe(CO)4 with H2, which changes spin, 20,000 times too fast. Its 20 activation energies are off by 7 kJ/mol (42%), which missed. In that order CCSD(T), which lacks that Ti case, is off by 6%, 16%, elevenfold, eightfold and 21%. Four more cases have no calculated rate. Nearly all the rates are of silanes and germanes, and none is of Mo, W, Ru, Rh or Ir, nor of an exchange between centres, a silylation, an addition to an oxo or a transfer of O.", "In 47 random cases with a rate, most of them small, a separate search from other random starts gave one over ten times higher in 1 (2%), by 300,000 times, and over ten times lower in 2.", "DFT refines only the potential's lowest saddle for a stage, unless that fails. "], "molecules": {"Nb(CH3O)5": {"spin": "singlet", "reacting_bonds": ["C–H 1.10 Å, order 0.96"], "charges_e": ["Nb +1.00", "C -0.03"], "dipole_D": 1.19, "symmetry_number": 1}, "CH3": {"spin": "doublet", "dipole_D": 0.0, "symmetry_number": 6}, "Nb(CH3O)4(HCHO)": {"spin": "doublet", "charges_e": ["Nb +1.00"], "dipole_D": 0.62, "symmetry_number": 1}, "CH4": {"spin": "singlet", "reacting_bonds": ["C–H 1.10 Å, order 1.00"], "dipole_D": 0.0, "symmetry_number": 12}}, "reaction_enthalpy_at_298_K_kJ_mol": {"ωB97M-V": -52.1, "PW6B95-D3(BJ)": -60.9, "PBE0-D3(BJ)": -56.5, "r²SCAN-D4": -56.3, "range": "8.8 kJ/mol, 16% of their mean size", "signs": "agree"}, "of_which_zero_point_kJ_mol": 1.0, "reaction_entropy_at_298_K_J_mol_K": 0.4, "ωB97M-V_reaction_free_energy_at_1_bar_kJ_mol": {"100 °C": -52.2, "200 °C": -52.1, "300 °C": -52.0, "400 °C": -51.9}, "paths": [{"whole_spin": "doublet", "tries": 224, "path": "The lowest found. A lower one may exist.", "stages": [{"saddle_between": "the reactants' complex and the products' complex, by descents on the potential, whose saddle is like this one", "imaginary_mode_cm-1": "1708i", "enthalpy_over_the_free_reactants_at_298_K_kJ_mol": {"ωB97M-V": 38.4, "PW6B95-D3(BJ)": 26.5, "PBE0-D3(BJ)": 23.3, "r²SCAN-D4": 22.5, "range": "15.9 kJ/mol, 57% of their mean size", "signs": "agree"}, "of_which_zero_point_kJ_mol": -1.5, "entropy_at_298_K_J_mol_K": -150.0, "parting": ["C–H 1.29 Å, order 0.59"], "forming": ["C–H 1.42 Å, order 0.46"], "charge_on_the_first_reactants_atoms_e": 0.03, "spin_on_them": 0.47, "structure_Å": "Nb 0.00 0.00 0.00; C -2.90 1.10 -0.28; H -2.74 1.29 -1.36; H -3.60 0.25 -0.17; H -3.36 1.99 0.18; O -1.68 0.82 0.34; C 0.28 0.07 -3.00; H 1.37 -0.09 -2.97; H -0.04 0.66 -3.87; H -0.23 -1.10 -3.14; O -0.23 0.59 -1.82; C 2.37 1.15 1.55; H 2.98 0.42 0.98; H 2.45 0.92 2.63; H 2.75 2.16 1.37; O 1.02 1.08 1.16; C 1.91 -2.33 -0.88; H 1.23 -3.06 -0.41; H 1.91 -2.49 -1.97; H 2.93 -2.51 -0.50; O 1.50 -1.03 -0.57; C -1.90 -2.03 1.25; H -1.72 -2.75 2.07; H -2.55 -2.52 0.50; H -2.44 -1.16 1.67; O -0.67 -1.66 0.68; C -0.92 -2.34 -3.05; H -1.90 -2.15 -3.51; H -0.31 -3.06 -3.60; H -0.97 -2.53 -1.97"}], "lowest_complexes_found": [{"what": "the reactants' complex", "enthalpy_over_the_free_reactants_at_298_K_kJ_mol": {"ωB97M-V": -7.7, "PW6B95-D3(BJ)": -8.4, "PBE0-D3(BJ)": -7.6, "r²SCAN-D4": -6.8, "range": "1.6 kJ/mol, of values near zero", "signs": "agree"}, "entropy_at_298_K_J_mol_K": -112.6, "parting": ["C–H 1.10 Å, order 0.96"], "forming": ["C–H 2.93 Å, order 0.00"], "charge_on_the_first_reactants_atoms_e": -0.02, "spin_on_them": 0.04}]}], "rates": {"°C": [100, 200, 300, 400], "log10_rate_constant_cm3_per_molecule_and_s": {"ωB97M-V": [-18.7, -17.8, -17.1, -16.5], "PW6B95-D3(BJ)": [-17.1, -16.5, -16.0, -15.6], "PBE0-D3(BJ)": [-16.7, -16.2, -15.7, -15.4], "r²SCAN-D4": [-16.6, -16.1, -15.7, -15.3], "range": [2.1, 1.7, 1.4, 1.2]}, "ωB97M-V_log10_chance_per_collision": [-9.5, -8.6, -8.0, -7.4], "ωB97M-V_limited_at_300_°C_by": "a saddle", "ωB97M-V_tunnelling_factor_at_the_highest_saddle": [8.6, 3.5, 2.3, 1.8]}, "run_times": ["search over shapes, conformers and spins, with the learned potential OrbMol-v2, 2 runs (25 to 26 atoms): 125 to 207 s each on 16 vCPUs (AMD EPYC).", "ωB97X-D3(BJ) relaxations and vibrations, and single points in four functionals, in PySCF, 2 runs (25 to 26 atoms): 2,175 to 5,722 s each on 16 vCPUs (AMD EPYC).", "search over shapes, conformers and spins, with the learned potential OrbMol-v2, 2 runs (4 to 5 atoms): 9 to 13 s each on 4 vCPUs (AMD EPYC, Intel Xeon).", "ωB97X-D3(BJ) relaxations and vibrations, and single points in four functionals, in PySCF, 2 runs (4 to 5 atoms): 15 to 17 s each on 4 vCPUs (AMD EPYC).", "search for a reaction's path, with the learned potential OrbMol-v2, 2 runs (30 atoms): 1,007 to 1,718 s each on 16 vCPUs (AMD EPYC).", "ωB97X-D3(BJ) saddle search and vibrations, and single points in four functionals, in PySCF (30 atoms): 7,858 s on 16 vCPUs (AMD EPYC).", "ωB97X-D3(BJ) relaxation of a complex, its vibrations, and single points in four functionals, in PySCF (30 atoms): 5,532 s on 16 vCPUs (AMD EPYC)."]}